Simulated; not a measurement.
{"formula": "LiEuB3S6", "space_group": "Cc", "property": "Bader charges", "method": {"name": "r²SCAN, with Bader's analysis of the density", "program": "our DFT code", "known_error": "In our tests on over 100 crystals, our DFT code's and VASP's mean charges of an element differed by 0.01 e in the median, and by about 0.3 e at most, in perchlorates, where our DFT code's match a calculation with all the electrons."}, "notes": ["Sites are numbered by element in the order of the structure's list, and are given only where an element's atoms differ by 0.05 e or more.", "A Bader charge is not an oxidation state: in a salt it's usually smaller, and in an alloy it also counts how the atoms share the space.", "Our own script averages the atoms' charges, and gives any maximum of the density on a bond between two like atoms of a non-metal or metalloid to those atoms.", "The remaining notes are on the crystal's structure and ground state.", "r²SCAN can make the volume of a compound of divalent Eu 5% too small.", "r²SCAN puts europium's filled 4f states too high, so the real gap may be much wider than r²SCAN's.", "r²SCAN can choose the wrong magnetic order, or give one to a crystal that really has none."], "caution": "The crystal's structure or ground state is in some doubt; see the notes after the results.", "values": {"mean_charges_e": {"Li": 0.9, "Eu": 1.56, "B": 1.78, "S": -1.3}, "charges_of_unlike_sites_e": {"S1": -1.33, "S2": -1.34, "S3": -1.29, "S4": -1.27, "S5": -1.31, "S6": -1.25}, "mean_basin_volumes_Å3": {"Li": 4.0, "Eu": 20.8, "B": 4.3, "S": 31.5}}, "structure": {"cell": {"a": 14.939, "b": 8.684, "c": 7.826, "beta": 116.69}, "sites": [["Li", "4a", 0, 0.1089, 0], ["Eu", "4a", 0.1634, 0.3812, 0.4642], ["B", "4a", 0.2013, 0.0385, 0.8931], ["B", "4a", 0.3257, 0.3228, 0.906], ["B", "4a", 0.4241, 0.0099, 0.0001], ["S", "4a", 0.0322, 0.3958, 0.0433], ["S", "4a", 0.0883, 0.0524, 0.3598], ["S", "4a", 0.203, 0.247, 0.8601], ["S", "4a", 0.3079, 0.0886, 0.4542], ["S", "4a", 0.3216, 0.4794, 0.3413], ["S", "4a", 0.4425, 0.2165, 1.001]], "relaxed_in": "r²SCAN", "starting_structure": "a guess, made by putting other elements into another crystal's structure, and relaxing or resizing it with learned potentials"}, "ground_state": {"method": "r²SCAN", "program": "our DFT code", "energy_above_hull_meV_per_atom": 0, "magnetic_order": "ferromagnetic", "kind_of_order_is_decided_in_this_method": false}, "notes_on_the_results": {"notes": ["The remaining notes are on the crystal's structure and ground state.", "The magnetic order is undecided, since the lowest states are too close to rank with confidence."]}, "run_times": {"this_property": ["Our DFT code, r²SCAN single point with Bader charges (22 atoms, 120 k-points, spin-polarised): 86 s on 16 vCPUs (Intel Xeon)."]}}